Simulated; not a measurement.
{"formula": "Ca4Al3Sn", "space_group": "Pmm2", "property": "plasma frequency and Fermi velocity", "method": {"name": "r²SCAN", "program": "The DFT code and BoltzTraP2 26.3.1", "known_error": "In our tests on 28 metals, its plasma frequencies missed the measured ones by 13% in the median and were mostly too high, most of all in the magnets Fe and FeSn, at 1.7 and 2.6 times the measured."}, "notes": ["BoltzTraP2 interpolated the bands from 168 irreducible k-points. The sums over the Fermi surface are at 300 K, without spin–orbit coupling. The plasma frequency is Drude's, unscreened. All electrons are taken to have one mean free path λ, which isn't calculated. Correlations that make electrons heavier are left out."], "structure": {"cell": {"a": 4.411, "b": 4.605, "c": 11.445}, "sites": [["Ca", "1a", 0, 0, 0], ["Ca", "1b", 0, 0.5, 0.5021], ["Ca", "1c", 0.5, 0, 0.2856], ["Ca", "1d", 0.5, 0.5, 0.7814], ["Al", "1a", 0, 0, 0.7046], ["Al", "1b", 0, 0.5, 0.2145], ["Al", "1c", 0.5, 0, 0.5802], ["Sn", "1d", 0.5, 0.5, 0.0691]], "relaxed_in": "r²SCAN", "starting_structure": "a guess, made by putting other elements into a known structure and scaling its cell"}, "values": {"plasma_frequency_eV": 2.93, "rms_fermi_velocity_1e5_m_per_s": 4.35, "resistivity_times_mean_free_path_1e-16_ohm_m2": 26.9, "lowest_plasma_frequency_eV": 1.78, "highest_plasma_frequency_eV": 3.77, "resistivity_times_mean_free_path_along_best_axis_1e-16_ohm_m2": 18.6, "resistivity_times_mean_free_path_along_worst_axis_1e-16_ohm_m2": 56.8}, "ground_state": {"method": "r²SCAN", "program": "dft", "energy_above_hull_meV_per_atom": 97, "magnetic_order": "none"}, "notes_on_the_results": {"notes": ["The plasma frequency is 3.77 eV along b, 2.90 along a and 1.78 along c, with a root mean square of 2.93. On their own k-mesh, these sums have 0.50 states per eV and atom at the Fermi level.", "The resistivity times λ is 18.6 × 10⁻¹⁶ Ω m² along b, 24.9 along a and 56.8 along c, with a harmonic mean of 26.9."]}, "run_times": {"this_property": ["r²SCAN single point with band energies (8 atoms, 196 k-points, bands at 72 k-points): 16 s on 4 vCPUs (AMD EPYC).", "r²SCAN single point with band energies, 2 runs (8 atoms, 196 k-points): 10 s (bands at 168 k-points) and 15 s (bands at 320 k-points) on 16 vCPUs (AMD EPYC).", "BoltzTraP2, band interpolation and Boltzmann transport, 2 runs (8 atoms, 6 bands): 2 s (72 irreducible k-points) and 2 s (168 irreducible k-points) on 4 vCPUs (AMD EPYC).", "Together these used 8.0 vCPU-minutes."]}}